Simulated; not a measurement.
{"material": "I4₁/amd YSi₂(001) on Fm-3m LiCl(100)", "family": "metals on semiconductors and insulators", "design": {"substrate": "LiCl", "film": "YSi2", "fit": 1}, "method": "One abrupt interface between two stoichiometric slabs in vacuum, at 0 K, with the film strained to the substrate. Indices are on the axes of each space group's standard setting. Each crystal was relaxed beforehand in r²SCAN+rVV10 in VASP. The learned potential PET-MAD ranked its faces and endings, and with D3 chose the arrangement, and but for magnetic metals and some other magnets set the film's thinning and inner displacements and each slab's far face, which DFT holds as they are. r²SCAN+rVV10 in our DFT code (PAW, 480 eV, dipole correction) relaxed up to 6 Å on each side of the interface, and the same atoms of each slab alone, for up to three pairs of endings. The values are those of the pair with the highest work of separation less the cost of its two cuts, which is the potential's less what the bare slabs gain in DFT. Band edges are those of the unstrained bulk crystals in HSE06, plus any spin–orbit shift from r²SCAN in VASP, lined up by the atoms' potentials in each slab's middle, and followed to the interface along any field there.", "check_against_measurements": {"summary": "The barriers were compared with published measurements on 249 pairs, whatever face was measured and with a pair's two barriers related by its measured gap, and were 0.45 eV off for electrons and 0.53 for holes (root mean square), with the largest misses on wide gaps. Their differences between two substrates under one metal beat predicting none, though for electrons only narrowly without the gaps of over 5 eV, but those between two metals on one substrate didn't: they were 0.44 eV off against 0.38, though 70% of those measured at 0.2 eV or more had the right sign. The works were compared with those of 62 pairs, mostly from liquid drops on ceramics or glass and then raised by 28% (the median by which the solid metals' calculated surface energies exceed their liquids' measured surface tensions), and were 0.76 J/m² too high on average, most of all on nitrides, SiC and diamond, and their differences were worse than predicting none (1.04 against 0.54 J/m²). The dipole is unchecked. Where two metals' barriers were calculated to differ by 0.65 eV or more, the measured difference was typically a third of that, so a ranking of metals is the calculation's, and may not hold in real contacts. The 25 electron barriers that were calculated at 0.6 eV or less, with 1.5 eV or more for holes, were 0.5 eV too low on average. About a fifth of the library was added after this comparison: most of its magnets, ordered alloys and semimetals, every crystal of over 24 atoms, and those with Pr, Nd or a noble gas. Eleven electron barriers with those metals, seven of them Cr's, were then 0.77 eV off, or 0.43 without Cr on BN, which was 2.2 eV too low. Three more were stopped unfinished.", "properties": {"electron barrier": {"bar": "missed, with an error in a change of substrate of 0.63 eV, against a bar of 0.40 and 1.31 for predicting no change", "least_change_taken_as_resolved": "0.65 eV"}, "hole barrier": {"bar": "missed, with an error in a change of substrate of 0.80 eV, against a bar of 0.40 and 1.71 for predicting no change", "least_change_taken_as_resolved": "0.8 eV"}}, "failed": {"a barrier's change between two metals on one substrate": "an error of 0.44 eV, against a bar of 0.40 and 0.38 for predicting no change", "work of separation": "an error in a change of 1.04 J/m², against a bar of 0.45 and 0.54 for predicting no change"}}, "known_limit": "Against measurements of liquid metals on crystals with a gap, this method's works of separation did worse than predicting no change. They are those of ideal, clean faces, and can be many times the measured ones, above all on diamond, SiC and nitrides. Our DFT code often warns that a k-mesh, which is shifted off Γ, lacks the crystal's symmetry. For 107 bulk crystals with that warning, the HSE06 gaps were within 0.1 eV of VASP's. Its effect on the slabs is untested.", "warnings": ["Nothing tests how far the two crystals would react in time, or whether this interface could be grown. Other faces, endings or oxygen contents can give very different values."], "substrate": {"formula": "LiCl", "space_group": "Fm-3m", "lattice_lengths_A": [5.083, 5.083, 5.083], "face": "(100)", "cells_in_the_ending": 1, "outer_planes_before_relaxing": "LiCl, LiCl at 2.5 Å", "on_the_relaxed_bare_face": "each element's outermost atom lies at a depth of 0.0 Å for Cl and 0.2 Å for Li", "hse06_gap_eV": 7.89, "r2scan_rvv10_gap_without_spin_orbit_coupling_eV": 7.33, "spin_orbit_coupling_included": false, "bare_ionisation_energy_eV": 7.85, "bare_electron_affinity_eV": -0.04}, "film": {"formula": "YSi2", "space_group": "I4_1/amd", "lattice_lengths_A": [3.953, 3.953, 14.593], "face": "(001)", "cells_in_the_ending": 1, "outer_planes_before_relaxing": "Si, Y at 1.2 Å, Si at 2.4 Å", "on_the_relaxed_bare_face": "each element's outermost atom lies at a depth of 0.0 Å for Si and 1.1 Å for Y", "note": "The lattice lengths are the unstrained crystal's, and the bare levels the strained film's.", "bare_work_function_eV": 4.54}, "fit": "4 cells of YSi₂(001) on 5 of LiCl(100), with [100] along [01-3], in 64.6 Å² and 128 atoms; the film is strained by +1.7% and +1.7% in the plane and −2.5% along its normal", "values": {"electron_barrier_eV": 3.72, "hole_barrier_eV": 4.17, "work_of_separation_J_per_m2": 0.22, "shortest_distance_across_A": 2.8, "interface_dipole_eV": 0.85}, "standard_errors": {}, "definitions": {"electron_barrier_eV": "The substrate's conduction edge less the Fermi level.", "hole_barrier_eV": "The Fermi level less the substrate's valence edge.", "work_of_separation_J_per_m2": "The energy to part the interface into two relaxed slabs, with the film still strained.", "shortest_distance_across_A": "The shortest distance between an atom of the substrate and one of the film.", "interface_dipole_eV": "How far joining raises the film's levels against the substrate's, from where a common vacuum level puts them."}, "search": ["the learned potential PET-MAD, with D3's dispersion, relaxed 32 placings, and has a work of separation of 0.32 J/m² for this one", "LiCl ends, before relaxing and in one cell of its face, in LiCl, LiCl at 2.5 Å", "YSi₂ ends, before relaxing and in one cell of its face, in Si, Y at 1.2 Å, Si at 2.4 Å"], "other_endings": [], "bonding": "shortest distance across 2.80 Å (Y–Cl, the film's atom first); contacts within 1.17 times their covalent radii and 0.7 Å of both atoms' shortest: Y–Cl 1.5 per nm² at 2.80 Å", "structure": {"cell_A": [[3.594, 7.188, 0.0], [-7.188, 3.594, 0.0], [0.0, 0.0, 48.0]], "symbols": "Li Cl Li Cl Li Cl Li Cl Li Cl Li Cl Li Cl Li Cl Li Cl Li Cl Li Cl Li Cl Li Cl Li Cl Li Cl Li Cl Li Cl Li Cl Li Cl Li Cl Li Cl Li Cl Li Cl Li Cl Li Cl Li Cl Li Cl Li Cl Li Cl Li Cl Li Cl Li Cl Li Cl Li Cl Li Cl Li Cl Li Cl Li Cl Li Cl Li Cl Si Y Si Si Y Si Si Y Si Si Y Si Si Y Si Si Y Si Si Y Si Si Y Si Si Y Si Si Y Si Si Y Si Si Y Si Si Y Si Si Y Si Si Y Si Si Y Si", "substrate_atoms": 80, "positions_from_the_learned_potential_A": [[-1.79, 5.39, 7.36], [-3.59, 3.59, 7.18], [-3.58, 3.6, 9.72], [-1.8, 5.39, 9.79], [-1.8, 5.39, 12.31], [-3.59, 3.59, 12.31], [-3.59, 3.59, 14.85], [-1.8, 5.39, 14.85], [-1.8, 5.39, 17.39], [-3.59, 3.59, 17.39], [-3.59, 3.59, 19.93], [-1.8, 5.39, 19.93], [-1.79, 5.4, 22.29], [-3.56, 3.62, 22.51], [-3.65, 3.56, 24.93], [-1.78, 5.42, 25.61], [-1.79, 8.99, 7.36], [-3.59, 7.19, 7.18], [-3.58, 7.19, 9.72], [-1.8, 8.98, 9.79], [-1.8, 8.98, 12.31], [-3.59, 7.19, 12.31], [-3.59, 7.19, 14.85], [-1.8, 8.98, 14.85], [-1.8, 8.98, 17.39], [-3.59, 7.19, 17.39], [-3.59, 7.19, 19.93], [-1.8, 8.98, 19.93], [-1.79, 8.99, 22.45], [-3.56, 7.16, 22.51], [-3.63, 7.25, 24.94], [-1.79, 9.0, 25.01], [-5.39, 5.39, 7.36], [-3.59, 10.78, 7.18], [-7.18, 3.6, 9.72], [-5.39, 5.39, 9.79], [-5.39, 5.39, 12.31], [0.0, 0.0, 12.31], [0.0, 0.0, 14.85], [-5.39, 5.39, 14.85], [-5.39, 5.39, 17.39], [0.0, 0.0, 17.39], [0.0, 0.0, 19.93], [-5.39, 5.39, 19.93], [-5.39, 5.4, 22.46], [-0.0, 0.0, 22.46], [-0.0, 0.0, 24.84], [-5.38, 5.39, 25.01], [1.8, 5.39, 7.36], [0.0, 3.59, 7.18], [0.01, 3.6, 9.72], [1.8, 5.39, 9.79], [1.8, 5.39, 12.31], [-0.0, 3.59, 12.31], [-0.0, 3.59, 14.85], [1.8, 5.39, 14.85], [1.8, 5.39, 17.39], [-0.0, 3.59, 17.39], [-0.0, 3.59, 19.93], [1.8, 5.39, 19.93], [1.8, 5.39, 22.46], [-0.02, 3.63, 22.52], [0.05, 3.55, 24.95], [1.8, 5.39, 25.03], [-1.79, 1.8, 7.36], [0.0, 7.19, 7.18], [0.01, 7.19, 9.72], [-1.8, 1.79, 9.79], [-1.8, 1.8, 12.31], [-0.0, 7.19, 12.31], [-0.0, 7.19, 14.85], [-1.8, 1.8, 14.85], [-1.8, 1.8, 17.39], [-0.0, 7.19, 17.39], [-0.0, 7.19, 19.93], [-1.8, 1.8, 19.93], [-1.8, 1.81, 22.46], [-0.03, 7.16, 22.52], [0.05, 7.23, 24.95], [-1.8, 1.81, 25.02], [-0.85, 7.24, 40.82], [-5.34, 2.76, 39.74], [-0.85, 7.25, 38.54], [-3.54, 1.86, 37.33], [-2.64, 8.15, 36.15], [-3.54, 1.86, 35.04], [-5.34, 2.75, 33.84], [-0.85, 7.25, 32.74], [-5.32, 2.74, 31.55], [-2.59, 8.08, 30.35], [-3.54, 1.86, 29.09], [-0.81, 2.64, 28.07], [-2.64, 3.65, 40.82], [-3.54, 6.35, 39.74], [-2.65, 3.66, 38.54], [-1.74, 5.45, 37.33], [-4.44, 4.56, 36.15], [-1.74, 5.45, 35.04], [-3.54, 6.35, 33.84], [-2.64, 3.66, 32.74], [-3.51, 6.32, 31.56], [-4.36, 4.52, 30.34], [-1.75, 5.44, 28.4], [1.05, 6.35, 28.07], [-4.44, 9.04, 40.82], [-1.74, 0.96, 39.74], [-4.44, 9.05, 38.54], [-7.13, 3.65, 37.33], [0.95, 6.35, 36.15], [-7.13, 3.66, 35.04], [-1.74, 0.96, 33.84], [-4.45, 9.04, 32.72], [-1.76, 0.97, 31.55], [0.85, 6.39, 30.34], [-7.14, 3.65, 29.28], [-4.56, 4.54, 28.06], [-6.24, 5.45, 40.82], [0.05, 4.55, 39.74], [-6.24, 5.45, 38.54], [-5.33, 7.25, 37.33], [-0.85, 2.76, 36.15], [-5.34, 7.25, 35.04], [0.05, 4.55, 33.84], [-6.23, 5.45, 32.72], [0.02, 4.58, 31.56], [-0.91, 2.82, 30.34], [-5.34, 7.25, 29.18], [-2.68, 8.24, 28.07]], "relaxed_positions_A": [[-1.79, 5.39, 7.36], [-3.59, 3.59, 7.18], [-3.58, 3.6, 9.72], [-1.8, 5.39, 9.79], [-1.8, 5.39, 12.31], [-3.59, 3.59, 12.31], [-3.59, 3.59, 14.85], [-1.8, 5.39, 14.85], [-1.8, 5.39, 17.39], [-3.59, 3.59, 17.39], [-3.59, 3.59, 19.93], [-1.8, 5.39, 19.93], [-1.79, 5.4, 22.35], [-3.56, 3.63, 22.48], [-3.65, 3.57, 25.04], [-1.78, 5.41, 25.49], [-1.79, 8.99, 7.36], [-3.59, 7.19, 7.18], [-3.58, 7.19, 9.72], [-1.8, 8.98, 9.79], [-1.8, 8.98, 12.31], [-3.59, 7.19, 12.31], [-3.59, 7.19, 14.85], [-1.8, 8.98, 14.85], [-1.8, 8.98, 17.39], [-3.59, 7.19, 17.39], [-3.59, 7.19, 19.93], [-1.8, 8.98, 19.93], [-1.78, 8.99, 22.5], [-3.56, 7.16, 22.48], [-3.62, 7.26, 25.02], [-1.78, 9.01, 24.94], [-5.39, 5.39, 7.36], [-3.59, 10.78, 7.18], [-7.18, 3.6, 9.72], [-5.39, 5.39, 9.79], [-5.39, 5.39, 12.31], [0.0, 0.0, 12.31], [0.0, 0.0, 14.85], [-5.39, 5.39, 14.85], [-5.39, 5.39, 17.39], [0.0, 0.0, 17.39], [0.0, 0.0, 19.93], [-5.39, 5.39, 19.93], [-5.39, 5.4, 22.5], [0.0, 0.01, 22.42], [0.0, 0.01, 24.89], [-5.39, 5.41, 24.94], [1.8, 5.39, 7.36], [0.0, 3.59, 7.18], [0.01, 3.6, 9.72], [1.8, 5.39, 9.79], [1.8, 5.39, 12.31], [0.0, 3.59, 12.31], [0.0, 3.59, 14.85], [1.8, 5.39, 14.85], [1.8, 5.39, 17.39], [0.0, 3.59, 17.39], [0.0, 3.59, 19.93], [1.8, 5.39, 19.93], [1.8, 5.39, 22.5], [-0.03, 3.63, 22.48], [0.05, 3.54, 25.03], [1.81, 5.39, 24.94], [-1.79, 1.8, 7.36], [0.0, 7.19, 7.18], [0.01, 7.19, 9.72], [-1.8, 1.79, 9.79], [-1.8, 1.8, 12.31], [0.0, 7.19, 12.31], [0.0, 7.19, 14.85], [-1.8, 1.8, 14.85], [-1.8, 1.8, 17.39], [0.0, 7.19, 17.39], [0.0, 7.19, 19.93], [-1.8, 1.8, 19.93], [-1.8, 1.8, 22.5], [-0.03, 7.16, 22.48], [0.07, 7.23, 25.04], [-1.8, 1.8, 24.95], [-0.86, 7.23, 40.87], [-5.35, 2.75, 39.79], [-0.86, 7.24, 38.59], [-3.55, 1.85, 37.38], [-2.65, 8.14, 36.2], [-3.55, 1.85, 35.08], [-5.35, 2.74, 33.89], [-0.86, 7.24, 32.83], [-5.35, 2.74, 31.62], [-2.59, 8.06, 30.38], [-3.56, 1.84, 29.16], [-0.81, 2.65, 28.13], [-2.66, 3.64, 40.87], [-3.55, 6.34, 39.79], [-2.66, 3.65, 38.59], [-1.75, 5.44, 37.38], [-4.45, 4.54, 36.2], [-1.75, 5.44, 35.08], [-3.55, 6.34, 33.89], [-2.65, 3.64, 32.83], [-3.52, 6.32, 31.63], [-4.34, 4.51, 30.38], [-1.76, 5.44, 28.29], [1.05, 6.35, 28.12], [-4.45, 9.03, 40.87], [-1.76, 0.95, 39.79], [-4.46, 9.04, 38.59], [-7.14, 3.64, 37.38], [0.94, 6.34, 36.2], [-7.14, 3.65, 35.08], [-1.76, 0.95, 33.89], [-4.45, 9.04, 32.82], [-1.75, 0.95, 31.62], [0.82, 6.37, 30.38], [-7.15, 3.64, 29.31], [-4.57, 4.53, 28.13], [-6.25, 5.44, 40.87], [0.04, 4.54, 39.79], [-6.25, 5.44, 38.59], [-5.35, 7.24, 37.38], [-0.86, 2.75, 36.2], [-5.35, 7.24, 35.08], [0.04, 4.54, 33.89], [-6.25, 5.44, 32.82], [0.02, 4.56, 31.63], [-0.93, 2.83, 30.38], [-5.35, 7.24, 29.23], [-2.71, 8.23, 28.12]], "largest_force_eV_per_A": 0.054}, "run_times": ["structure search with the learned potential PET-MAD and D3 (128 atoms): 138 s on 16 vCPUs (AMD EPYC).", "r²SCAN+rVV10 potentials and edges of a bulk crystal in our DFT code (2 atoms): 7 s on 16 vCPUs (AMD EPYC).", "HSE06 band edges of a bulk crystal in our DFT code (2 atoms): 4 s on 16 vCPUs (AMD EPYC).", "r²SCAN+rVV10 relaxation of a slab in our DFT code, 3 runs (48 to 128 atoms): 24 to 181 s each on 16 vCPUs (Intel Xeon).", "r²SCAN+rVV10 single point of a slab in our DFT code, 3 runs (48 to 128 atoms): 38 to 120 s each on 16 vCPUs (AMD EPYC, Intel Xeon)."]}